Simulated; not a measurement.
{"formula": "Rb2CePd3S6", "space_group": "Fmmm", "property": "effective masses", "method": {"name": "r²SCAN+rVV10 without spin–orbit coupling or phonons, as the bare bands' conductivity masses, averaged over each edge's carriers at 300 K", "program": "The DFT code and BoltzTraP2 26.3.1"}, "notes": ["A carrier's mass is the harmonic mean over directions.", "The distance to the next band is the least at one k-point, among the states within 0.1 eV of the edge.", "Values are capped at 50 mₑ. A heavier mass is only rough, and the interpolation's noise can make it far too light.", "Coordinates of k are in the reciprocal axes of the conventional cell.", "The remaining notes are on the crystal's structure and ground state.", "r²SCAN leaves the 4f electron of trivalent Ce at the Fermi level, which can make an insulator a metal. A partly filled 4f shell has several states in r²SCAN, and a calculation can end in one that is up to 0.1 eV per atom above the lowest."], "caution": "Some of these results are doubtful; see the notes after them.", "structure": {"cell": {"a": 9.781, "b": 14.294, "c": 16.963}, "sites": [["Rb", "8f", 0.25, 0.25, 0.25], ["Rb", "8h", 0, 0.2037, 0], ["Ce", "8i", 0, 0, 0.3313], ["Pd", "8g", 0.3241, 0, 0], ["Pd", "16n", 0.1606, 0, 0.1558], ["S", "16m", 0, 0.1118, 0.1972], ["S", "32p", 0.1933, 0.1128, 0.4005]], "relaxed_in": "r²SCAN+rVV10", "starting_structure": "a guess, made by putting other elements into another crystal's structure, and relaxing or resizing it with learned potentials"}, "values": {"electron_mass_mₑ": 12, "electron_masses_by_direction_mₑ": {"along a": 7.5, "along c": 8.4, "along b": "over 50"}, "electron_density_of_states_mass_mₑ": 11, "effective_density_of_conduction_states_at_300_K_per_cm3": 9.8e+20, "conduction_bottom_at": "Γ", "distance_to_the_next_conduction_band_eV": 0.0, "hole_mass_mₑ": 3.6, "hole_masses_by_direction_mₑ": {"along a": 2.0, "along c": 3.2, "along b": "over 50"}, "hole_density_of_states_mass_mₑ": 6.7, "effective_density_of_valence_states_at_300_K_per_cm3": 4.3e+20, "valence_top_at": "near k = (0.67, 0, 0)", "distance_to_the_next_valence_band_eV": 0.05}, "ground_state": {"method": "r²SCAN+rVV10", "program": "dft", "energy_above_hull_meV_per_atom": 0, "magnetic_order": "none"}, "notes_on_the_results": {"notes": ["Electrons, whose edge lies at Γ: 7.46 mₑ along a, 8.36 along c and over 260 along b, with a harmonic mean of 11.6. Their density-of-states mass, with all bands and valleys, is 11.5 mₑ. At the edge's own wavevector, the next band lies 0.13 eV higher. Among the states within 0.1 eV of the edge, that vertical distance falls to zero.", "Holes, whose edge lies at a point near k = (0.67, 0, 0): 1.98 mₑ along a, 3.22 along c and 100 along b, with a harmonic mean of 3.63. Their density-of-states mass, with all bands and valleys, is 6.67 mₑ. At the edge's own wavevector, the next band lies 0.28 eV lower. Among the states within 0.1 eV of the edge, that vertical distance falls to about 0.05 eV.", "HSE06 puts the conduction bottom at zone-boundary point k = (0, 1, 1), so the electrons' masses may differ from these.", "The gap of these bands, 0.91 eV, is well under HSE06's with spin–orbit coupling, 1.67, so their edges may be other states than the real ones, or have other shapes.", "The conduction band may be cerium's 4f, which r²SCAN misplaces.", "The remaining notes are on the crystal's structure and ground state.", "At its size, the gap in r²SCAN+rVV10 is typically 20 to 40% too narrow, by our tests, and can be under half the real one.", "Its Ce comes out tetravalent, with no moment, which is doubtful in a compound without N, O, F or Cl: in our tests Ce was trivalent in all 30 such compounds that had a gap and a measured structure, though most of their formulas ask for that. So the real crystal, if it exists, may have moments on Ce, and then a narrower gap or none, whatever the method's usual error."], "on_the_method": {"known_error": "We have no test on bands as narrow as its electrons' and holes', whose masses depend strongly on the functional, and whose real carriers often hop as small polarons."}}, "run_times": {"this_property": ["r²SCAN+rVV10 single point with band energies, 6 runs (24 atoms, 45 k-points): from 8 s (bands at 2 k-points) to 3.0 min (bands at 159 k-points) on 16 vCPUs (Intel Xeon), summing to 8.8 min.", "BoltzTraP2, band interpolation and Boltzmann transport (24 atoms, 21 bands, 185 irreducible k-points): 5 s on 4 vCPUs (AMD EPYC).", "Together these used 2.4 vCPU-hours."]}}